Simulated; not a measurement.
{"title": "Ordered monolayers of R–C≡CH (R = butyl) on Si(111), with one H on each top Si atom", "method": "Plane-wave PAW DFT in VASP 6.6.1, at 0 K with no vibrations. rev-vdW-DF2 relaxed the structures, and r²SCAN+rVV10, optB88-vdW and BEEF-vdW are single points on those. The three vdW-DFs use VASP's recommended PAW datasets at 500 eV, and r²SCAN+rVV10 harder ones at 600 eV. The single points have real-space projectors, a dipole correction and on a metal a finer mesh of k-points than the relaxations. Smearing is Gaussian, of 0.15 eV on a metal and otherwise 0.03, and energies are extrapolated to none. At each density, rigid molecules with extended chains were packed from random starts, the learned potential PET-MAD-S with D3 relaxed and varied the best of those, and DFT relaxed the lowest few. The free molecule is the lowest of up to four conformers, with its chain extended.", "known_errors": "This kind of calculation missed our marks against measured monolayers, each of which was compared at its measured density, or else at the one with the lowest energy per molecule. For 33 layers the change of work function was off by 0.5 to 0.6 eV (69 to 87%, by the functional), mostly too negative, which is about as poor as guessing one value. Only 8 of those were measured from a clean face, and there rev-vdW-DF2 was off by 0.4 eV (56%). The tilts of 22 were off by 23° (109%), mostly too large. The thicknesses of 13 were off by 18%, and the densities of 18 by 19%, both mostly too small. The energies are unchecked. A second, harder search of 55 random layers found a packing over 0.1 eV lower for 3 of them, by up to 0.3 eV (16%). It moved their changes of work function, which depend strongly on the packing, by about 0.14 eV (12%) on average, and by up to 1.6 eV. Finer k-points moved 16 layers' energies by at most 0.02 eV (0.3% on average). The layer is a perfect crystal with at most three molecules in its cell, on a flat face. So small a cell can space the heads unevenly, which overstates a layer's crowding. A real layer has disordered chains, domains and pinholes, and may rebuild the face, as thiolates do on Cu, Ag and Au by binding adatoms. The search started from the stated form of the head, with acidic protons free to move, so another form may be lower. No barrier to forming the layer, or to its falling apart, was calculated. The energies leave out the entropy that a gas loses on binding, and any solvent, so they don't by themselves say which density forms. ", "face": {"name": "Si(111), with one H on each top Si atom", "made": "The slab was cut from the bulk crystal, with 3 bilayers and an H-capped back. The lowest bilayer and its H are held. It keeps the lattice constants of r²SCAN+rVV10, and was relaxed again in each layer's own cell."}, "molecule": {"formula": "C₆H₁₀", "smiles": "C#CCCCC", "R": "butyl"}, "equation": "Si–H* + R–C≡CH → Si–CH=CHR*", "notation": "* marks what is on the face, and a negative energy is downhill from the clean face and the gas. A tilt is from the face's normal, and the thickness runs from the clean face's highest atom to each molecule's highest, both other than H, and is averaged over the cell's molecules. The change of work function is that of the vacuum level over the face, against that under the slab. It leaves out band bending.", "layers": [{"molecules_per_nm²": 5.21, "area_per_molecule_Å²": 19.2, "molecules_in_the_cell": 2, "k_points": "2×5", "energy_of_the_equation_per_molecule_eV": {"rev-vdW-DF2": -2.35, "r²SCAN+rVV10": -2.45, "optB88-vdW": -2.49, "BEEF-vdW": -2.02}, "energy_per_area_in_rev-vdW-DF2_eV_per_nm²": -12.2, "change_of_work_function_eV": {"rev-vdW-DF2": -1.17, "r²SCAN+rVV10": -1.19, "optB88-vdW": -1.16, "BEEF-vdW": -1.17}, "tilt_of_each_tail_degrees": [41, 40], "thickness_Å": 7.0, "gauche_bonds_within_the_cell's_tails": 0, "each_molecule's_bonds_to_the_face_Å": ["C–Si 1.88", "C–Si 1.88"], "packings_relaxed_with_the_potential": 80, "DFT's_other_packings_above_it_eV_per_molecule": [0.03, 0.05]}, {"molecules_per_nm²": 3.91, "area_per_molecule_Å²": 25.6, "molecules_in_the_cell": 2, "k_points": "2×3", "energy_of_the_equation_per_molecule_eV": {"rev-vdW-DF2": -2.32, "r²SCAN+rVV10": -2.38, "optB88-vdW": -2.44, "BEEF-vdW": -2.14}, "energy_per_area_in_rev-vdW-DF2_eV_per_nm²": -9.1, "change_of_work_function_eV": {"rev-vdW-DF2": -1.02, "r²SCAN+rVV10": -1.04, "optB88-vdW": -1.02, "BEEF-vdW": -1.01}, "tilt_of_each_tail_degrees": [51, 51], "thickness_Å": 6.5, "gauche_bonds_within_the_cell's_tails": 0, "each_molecule's_bonds_to_the_face_Å": ["C–Si 1.88", "C–Si 1.88"], "packings_relaxed_with_the_potential": 80, "DFT's_other_packings_above_it_eV_per_molecule": [0.03, 0.05]}, {"molecules_per_nm²": 3.13, "area_per_molecule_Å²": 32.0, "molecules_in_the_cell": 2, "k_points": "2×3", "energy_of_the_equation_per_molecule_eV": {"rev-vdW-DF2": -2.27, "r²SCAN+rVV10": -2.34, "optB88-vdW": -2.39, "BEEF-vdW": -2.07}, "energy_per_area_in_rev-vdW-DF2_eV_per_nm²": -7.1, "change_of_work_function_eV": {"rev-vdW-DF2": -0.82, "r²SCAN+rVV10": -0.84, "optB88-vdW": -0.82, "BEEF-vdW": -0.82}, "tilt_of_each_tail_degrees": [86, 69], "thickness_Å": 5.2, "gauche_bonds_within_the_cell's_tails": 0, "each_molecule's_bonds_to_the_face_Å": ["C–Si 1.88", "C–Si 1.88"], "packings_relaxed_with_the_potential": 80, "DFT's_other_packings_above_it_eV_per_molecule": [0.02, 0.04]}], "between_the_densities": {"molecules_per_nm²_with_the_lowest_energy_per_molecule": {"rev-vdW-DF2": 5.21, "r²SCAN+rVV10": 5.21, "optB88-vdW": 5.21, "BEEF-vdW": 3.91}, "one_density_is_within_0.05_eV_of_the_lowest_in_every_method": false, "energy_of_each_added_molecule_eV": {"from 3.13 to 3.91 per nm²": {"rev-vdW-DF2": -2.5, "r²SCAN+rVV10": -2.6, "optB88-vdW": -2.6, "BEEF-vdW": -2.4}, "from 3.91 to 5.21 per nm²": {"rev-vdW-DF2": -2.4, "r²SCAN+rVV10": -2.6, "optB88-vdW": -2.7, "BEEF-vdW": -1.7}}, "note": "An added molecule's energy is a small difference between two layers, which magnifies their errors several times."}, "structure_of_one_layer": {"molecules_per_nm²": 3.91, "cell_Å": [[-3.844, 6.657, 0.0], [-5.766, -3.329, 0.0], [0.0, 0.0, 36.0]], "atoms_Å": ["Si -5.77 1.11 2.50 held", "H -5.77 1.11 1.00 held", "Si -1.92 3.33 3.28 held", "Si -3.84 -0.00 5.64", "Si -5.76 -1.11 6.44", "Si -1.92 -1.10 8.81", "Si -3.84 -2.25 9.56", "H -3.83 -2.28 11.07", "Si -3.84 -2.22 2.50 held", "H -3.84 -2.22 1.00 held", "Si 0.00 0.00 3.28 held", "Si -5.77 3.33 5.64", "Si -7.69 2.22 6.43", "Si -3.86 2.24 8.78", "Si -5.75 1.10 9.60", "Si -1.92 1.11 2.50 held", "H -1.92 1.11 1.00 held", "Si -3.84 0.00 3.28 held", "Si -0.00 0.00 5.64", "Si -1.92 -1.11 6.44", "Si -7.68 2.19 8.78", "Si -3.84 4.45 9.60", "Si -3.84 4.44 2.50 held", "H -3.84 4.44 1.00 held", "Si -5.77 3.33 3.28 held", "Si -1.92 3.33 5.64", "Si -3.85 2.22 6.42", "Si -5.76 -1.11 8.81", "Si -1.94 1.13 9.56", "H -1.97 1.15 11.07", "C -3.85 4.32 11.47", "C -4.69 4.97 12.30", "C -4.79 4.73 13.78", "C -6.22 4.34 14.18", "C -6.34 3.91 15.65", "C -7.77 3.52 16.02", "H -3.15 3.60 11.91", "H -5.40 5.70 11.89", "H -4.09 3.93 14.07", "H -4.50 5.64 14.33", "H -6.90 5.19 13.98", "H -6.58 3.51 13.54", "H -5.66 3.06 15.83", "H -6.00 4.73 16.30", "H -8.12 2.68 15.39", "H -7.84 3.19 17.07", "H -8.47 4.36 15.88", "C -5.86 1.16 11.47", "C -5.72 0.10 12.29", "C -5.97 0.12 13.77", "C -7.02 -0.93 14.18", "C -7.42 -0.85 15.65", "C -8.46 -1.90 16.03", "H -6.12 2.13 11.91", "H -5.46 -0.88 11.88", "H -5.03 -0.10 14.31", "H -6.30 1.13 14.08", "H -7.92 -0.81 13.55", "H -6.62 -1.94 13.95", "H -6.52 -0.95 16.29", "H -7.82 0.16 15.86", "H -8.06 -2.92 15.86", "H -8.76 -1.83 17.08", "H -9.37 -1.80 15.41"]}, "run_times": ["rev-vdW-DF2 relaxation of a molecule in VASP, with the learned potential PET-MAD-S choosing the steps (16 atoms): 193 s on 32 vCPUs (AMD EPYC).", "single points of a molecule in VASP, in rev-vdW-DF2, optB88-vdW, BEEF-vdW (16 atoms): 269 s on 32 vCPUs (AMD EPYC).", "single points of a molecule in VASP, in r²SCAN+rVV10 (16 atoms): 218 s on 32 vCPUs (AMD EPYC).", "search over packings with the learned potential PET-MAD-S and D3, 3 runs (56 to 72 atoms): 195 to 452 s each on 32 vCPUs (AMD EPYC, Intel Xeon).", "rev-vdW-DF2 relaxation in VASP, with the learned potential PET-MAD-S choosing the steps, 9 runs (56 to 72 atoms): 92 to 733 s each on 32 vCPUs (AMD EPYC, Intel Xeon).", "rev-vdW-DF2 relaxation in VASP, with the learned potential PET-MAD-S choosing the steps, 7 runs (24 to 40 atoms): 125 to 319 s each on 16 vCPUs (AMD EPYC, Intel Xeon).", "single points in VASP, in rev-vdW-DF2, optB88-vdW, BEEF-vdW, 3 runs (56 to 72 atoms): 227 to 352 s each on 32 vCPUs (AMD EPYC, Intel Xeon).", "single points in VASP, in r²SCAN+rVV10, 6 runs (24 to 72 atoms): 147 to 402 s each on 32 vCPUs (AMD EPYC, Intel Xeon).", "single points in VASP, in rev-vdW-DF2, with spin, 3 runs (56 to 72 atoms): 156 to 272 s each on 32 vCPUs (AMD EPYC, Intel Xeon).", "single points in VASP, in rev-vdW-DF2, optB88-vdW, BEEF-vdW, 3 runs (24 to 40 atoms): 226 to 388 s each on 16 vCPUs (AMD EPYC, Intel Xeon)."]}